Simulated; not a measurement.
{"series": "Adsorption of the hydrides of group 15 on chlorinated monoclinic HfO₂(-111), with 2.3 terminal Cl and 6.9 bridging Cl per nm²", "what_changes": "the element", "about": "These values are gathered from the members' own records, and the series may have further members that aren't given here. A pair of members is compared in the methods that have both. The methods disagree on it if two put it in opposite orders, each by more than any stated margin, and it's otherwise too close to tell if one is within that margin. Signs are counted likewise. A percentage is null where the mean size is within the margin. Agreement between methods doesn't show that they're right.", "quantities": [{"quantity": "adsorption energy, in eV", "methods_and_checks": ["Plane-wave PAW DFT, with one adsorbate in a periodic slab's cell. A learned potential proposed the poses, r²SCAN+rVV10 relaxed the best, and the other functionals took its lowest structure, which they relaxed again on metals and left as it was elsewhere, so another form may be lower in them. Each value is for the lowest structure found in which the adsorbate stays whole, counted from the clean slab and the free adsorbate, and is negative for binding. A member that reacted in every start, or in effect in its lowest structure, is missing. Reactions weren't searched for and no barrier was calculated, so a member with no remark on a lower product may be only metastable too. Members can also differ in their cell, as each one's coverage shows, and unlike surfaces in their slab's thickness and in how fully they're ended."], "members": [{"member": "NH3", "note": "0.8 per nm²; N bonded to the surface's Hf at 2.47 Å; its class is unchecked against measurements", "r²SCAN+rVV10": -0.67, "rev-vdW-DF2": -0.58, "RPBE-D3": -0.5, "HSE06-D3": -0.67, "ωB97M-V": -0.68}, {"member": "PH3", "note": "0.8 per nm²; no bond to the surface; its class is unchecked against measurements", "r²SCAN+rVV10": -0.23, "rev-vdW-DF2": -0.22, "RPBE-D3": -0.22, "HSE06-D3": -0.32, "ωB97M-V": -0.27}, {"member": "AsH3", "note": "0.8 per nm²; no bond to the surface; its class is unchecked against measurements", "r²SCAN+rVV10": -0.22, "rev-vdW-DF2": -0.2, "RPBE-D3": -0.24, "HSE06-D3": -0.34, "ωB97M-V": -0.27}], "agreement": {"margin": 0.05, "all methods": {"on_each_member's_sign": {"agree": 3, "disagree": 0}, "on_each_pair's_order": {"agree": 2, "disagree": 0, "too_close_to_tell": 1}}, "rev-vdW-DF2 against r²SCAN+rVV10": {"on_each_member's_sign": {"agree": 3, "disagree": 0}, "on_each_pair's_order": {"agree": 2, "disagree": 0, "too_close_to_tell": 1}, "mean_difference": 0.04, "mean_absolute_difference_as_percent_of_the_mean_size": 10.7, "mean_absolute_difference_in_changes_between_members_as_percent_of_their_mean_size": 17.8}, "RPBE-D3 against r²SCAN+rVV10": {"on_each_member's_sign": {"agree": 3, "disagree": 0}, "on_each_pair's_order": {"agree": 2, "disagree": 0, "too_close_to_tell": 1}, "mean_difference": 0.0533, "mean_absolute_difference_as_percent_of_the_mean_size": 17.9, "mean_absolute_difference_in_changes_between_members_as_percent_of_their_mean_size": 42.2}, "HSE06-D3 against r²SCAN+rVV10": {"on_each_member's_sign": {"agree": 3, "disagree": 0}, "on_each_pair's_order": {"agree": 2, "disagree": 0, "too_close_to_tell": 1}, "mean_difference": -0.07, "mean_absolute_difference_as_percent_of_the_mean_size": 18.8, "mean_absolute_difference_in_changes_between_members_as_percent_of_their_mean_size": 26.7}, "ωB97M-V against r²SCAN+rVV10": {"on_each_member's_sign": {"agree": 3, "disagree": 0}, "on_each_pair's_order": {"agree": 2, "disagree": 0, "too_close_to_tell": 1}, "mean_difference": -0.0333, "mean_absolute_difference_as_percent_of_the_mean_size": 8.9, "mean_absolute_difference_in_changes_between_members_as_percent_of_their_mean_size": 8.9}}}]}